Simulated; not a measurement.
{"formula": "TiTa4S8", "space_group": "P6_3/mmc", "property": "Bader charges", "method": {"name": "r²SCAN, with Bader's analysis of the density", "program": "our DFT code", "known_error": "In our tests on over 100 crystals, our DFT code's and VASP's mean charges of an element differed by 0.01 e in the median, and by about 0.3 e at most, in perchlorates, where our DFT code's match a calculation with all the electrons."}, "notes": ["Sites are numbered by element in the order of the structure's list, and are given only where an element's atoms differ by 0.05 e or more.", "A Bader charge is not an oxidation state: in a salt it's usually smaller, and in an alloy it also counts how the atoms share the space.", "Our own script averages the atoms' charges, and gives any maximum of the density on a bond between two like atoms of a non-metal or metalloid to those atoms.", "Electrons between the atoms, as in an electride, count as an atom's unless the density has a maximum there.", "The values leave out spin–orbit coupling.", "The remaining notes are on the crystal's structure and ground state.", "Without a U, r²SCAN can turn an insulating sulfide or selenide with moments into a metal, as r²SCAN did GaV₄S₈ in our tests, though most such metals had no gap in HSE06 either.", "r²SCAN can give a metal moments that are too large, or that the real one lacks, and can choose the wrong order."], "caution": "The crystal's structure or ground state is in some doubt; see the notes after the results.", "values": {"mean_charges_e": {"Ti": 1.69, "Ta": 1.66, "S": -1.04}, "charges_of_unlike_sites_e": {"S1": -0.94, "S2": -1.07}, "mean_basin_volumes_Å3": {"Ti": 9.8, "Ta": 13.2, "S": 22.0}}, "structure": {"cell": {"a": 6.641, "c": 12.47}, "sites": [["Ti", "2a", 0, 0, 0], ["Ta", "2b", 0, 0, 0.25], ["Ta", "6h", 0.4949, 0.9898, 0.25], ["S", "4f", "1/3", "2/3", 0.1227], ["S", "12k", 0.167, 0.334, 0.6243]], "relaxed_in": "r²SCAN", "starting_structure": "a guess, made by putting other elements into another crystal's structure, and relaxing or resizing it with learned potentials"}, "ground_state": {"method": "r²SCAN", "program": "our DFT code", "energy_above_hull_meV_per_atom": 0, "magnetic_order": "antiferromagnetic"}, "notes_on_the_results": {"notes": ["The remaining notes are on the crystal's structure and ground state.", "A distortion to a lower symmetry shifts atoms by up to 0.01 Å, which is averaged out in the structure that is given."]}, "run_times": {"this_property": ["Our DFT code, r²SCAN single point with Bader charges (26 atoms, 256 k-points, spin-polarised): 2.8 min on 16 vCPUs (Intel Xeon)."]}}